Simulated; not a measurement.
{"series": "Thermal ALD from Ni(acac)2 and AlH(CH3)2", "what_changes": "the film or its face", "about": "These values are gathered from the members' own records, and the series may have further members that aren't given here. A pair of members is compared in the methods that have both. The methods disagree on it if two put it in opposite orders, each by more than any stated margin, and it's otherwise too close to tell if one is within that margin. Signs are counted likewise. A percentage is null where the mean size is within the margin. Agreement between methods doesn't show that they're right.", "quantities": [{"quantity": "the lowest temperature at which one dose of the precursor by itself leaves a C atom a nm² in broken ligands, in K", "methods_and_checks": ["Our own mean-field simulations of thermal ALD on one face of the film, every 25 °C from 50 to 650 °C, with rate constants from plane-wave DFT: rev-vdW-DF2's structures and vibrations, and each functional's single points. Doses are 10 Pa of the precursor for 2 s and 100 Pa of each co-reactant for 10 s. optB88-vdW is close kin to rev-vdW-DF2, and RPBE has no dispersion, which can give a molecule a false barrier to landing. The model has only the film's own surface and buries free carbon only where a quantity says so, so it can miss the decomposition that ends a real window. It assumes that by-products never return, so that an uphill cycle can run, that a dose of Si or B limits itself, and that just one layer of a compound film can react in a cycle, and mixes freely. It also assumes that H and a co-reactant's own species don't crowd the precursor's, though in DFT's layers they do. Many windows rest on that, so a note gives rev-vdW-DF2's value with shared crowding where it differs. Each cycle has its own list of steps, whose choice can change a carbon-bearing precursor's growth hundreds of times, and decide whether there is any. A full layer can jam, since a step's products need their whole size in it, which can give a false lack of growth. Growth can be very sensitive to those sizes: making one residue 7% smaller cut one cycle's a hundredfold, and giving fragments that differ only in H their own sizes, in place of one, moved some onsets by over 200 K, in several functionals alike. Growth counts as the film's where it's near its composition, the precursor doesn't go on depositing with its residues, and no one foreign solid stays favoured, with over one atom a nm² of its foreign elements on the face, through all the doses (in unlimited growth, the precursor's) of the last cycle, or of most of the last ones where they swing. One usually is after some dose, so a real film may be impure. Growth doesn't count as self-limited where a longer dose of the precursor, or of a co-reactant with Al or Zn, was found to raise the deposit steeply, to several layers. All four functionals put every checked deposition from a halide, a carbonyl or RuO4 too far uphill, by about half of its enthalpy's mean size, so a lack of growth, or etching, may be false even where they agree. This model missed our pass mark against published processes (70% of each outcome right, and temperatures within 50 K, better than guessing their median and 75% in order). So did an earlier version, whose cases guided its changes. It ran at its own doses, on flat faces, and is fitted to no case, but wasn't built blind to any. Growth counted, self-limited or not, at any temperature that the paper tried, unless one foreign solid stayed favoured. The figures are rev-vdW-DF2's. Its new cases are too few for a pass. Of 6 processes that grew the metal, it grew it in 3, but all of those are just old cases with one more dose. In 6 that grew an oxide or a nitride, it grew no metal, but nothing else either. For 7 precursors, its temperatures of decomposition were a mean 219 K from the published ones (42% of the absolute temperature; +162 K with its sign), or 120 K (23%; +40 K) if their carbon can become graphite, against 85 K for guessing their median. Many of the published ones are only upper bounds, and one is disputed. On the old cases, which are no test of the changes, it grew the metal in 19 of the 24 that did (RPBE in 4, and rev-vdW-DF2 in 2 if every adsorbate crowds every other), and wrongly in 3 of the 11 that didn't. It was off by 78 K (16%; +58 K) in 18 lowest reported temperatures of growth, against 47 K for guessing, and by 267 K (50%; +255 K) in 8 of decomposition, or 126 K (24%; +37 K) with graphite, against 86 K. Temperatures outside 50 to 650 °C count as those ends, and without graphite 9 of the 15 precursors didn't decompose below 650 °C. Most of the processes that grew the metal burn the ligands of Ru, Rh or Ir, and none confirms the model's growth from a chloride, or of a silicide or an aluminide. The model also missed our pass mark on published processes for Co, Cu, Ni, Pt, W and four nitrides, with no silicide or aluminide among them. They were listed beforehand, but the model was then changed after runs on closely related cycles, and a few weren't calculated. In rev-vdW-DF2 it grew the metal in 13 of 15 that did (7 if every adsorbate crowds every other, and 4 in RPBE), though two of those were only a Cu precursor's own decomposition. The count stayed at 13 until more of nitrogen's steps were added, which made it 14, but that came after these results had been seen, so the gain is no test. It grew the metal in just 2 of 12 more that had been set aside as poorer tests. It grew a conducting nitride in 2 of 10 that did, and only from 450 °C. Of 28 that gave an oxide, another nitride or nothing, it wrongly grew the conductor in 11 (4 with that crowding), and nothing in 14. With O₂ or O₃ as the only co-reactant, all 12 processes of Co, Cu, Ni and W really gave oxides, but it gave the metal in 7. It was off by a mean 122 K (23% of the absolute temperature; +89 K with its sign) in 11 lowest reported temperatures of growth, most of all on the nitrides, against 79 K for guessing their median. In 11 temperatures of decomposition, many only bounds and none on Cu or Ni, it was off by 264 K (51%; +264 K), or 135 K (26%; +84 K) with graphite, against 66 K. Those figures count as 650 °C the 2 that didn't grow below that, and the 7 that didn't decompose (1 with graphite)."], "members": [{"member": "NiAl(100)", "note": "Perhaps lower in rev-vdW-DF2, r²SCAN+rVV10, optB88-vdW and RPBE. As the precursor lands, a ligand already lets go of much of its hold on the metal, so its binding includes that, and its first barriers aren't those of the whole molecule. Whether a search finds such a form is partly chance, and can make similar precursors' binding differ by over 2 eV. The precursor's carbon has no sink in the model's main runs, so any that stays shuts the face, and limits the growth by assumption. A lack of deposition by the precursor alone, or a window's upper end, is therefore no sign that it's stable. In the other limit, if its carbon can also become graphite with no barrier, which may be too easy, the precursor alone still stops up to 650 °C in rev-vdW-DF2. Other residues, or fragments that don't reach bare C, can still shut the face, so that is no sign of stability either. Near or below the simulated amounts of O*, DFT's layers rebuild the face or react, so their saturation is unsure, and a real face may go on reacting.", "rev-vdW-DF2": 323.0, "r²SCAN+rVV10": 323.0, "optB88-vdW": 323.0, "RPBE": 323.0}, {"member": "NiAl(110)", "note": "None up to 923 K in RPBE. Perhaps lower in rev-vdW-DF2, r²SCAN+rVV10 and optB88-vdW. The precursor's carbon has no sink in the model's main runs, so any that stays shuts the face, and limits the growth by assumption. A lack of deposition by the precursor alone, or a window's upper end, is therefore no sign that it's stable. In the other limit, if its carbon can also become graphite with no barrier, which may be too easy, the precursor alone still stops up to 650 °C in rev-vdW-DF2. Other residues, or fragments that don't reach bare C, can still shut the face, so that is no sign of stability either. Near or below the simulated amounts of O*, DFT's layers rebuild the face or react, so their saturation is unsure, and a real face may go on reacting.", "rev-vdW-DF2": 323.0, "r²SCAN+rVV10": 323.0, "optB88-vdW": 323.0}, {"member": "Ni₂Al₃(10-11)", "note": "Perhaps lower in rev-vdW-DF2, r²SCAN+rVV10, optB88-vdW and RPBE. As the precursor lands, a ligand already lets go of much of its hold on the metal, so its binding includes that, and its first barriers aren't those of the whole molecule. Whether a search finds such a form is partly chance, and can make similar precursors' binding differ by over 2 eV. The precursor's carbon has no sink in the model's main runs, so any that stays shuts the face, and limits the growth by assumption. A lack of deposition by the precursor alone, or a window's upper end, is therefore no sign that it's stable. In the other limit, if its carbon can also become graphite with no barrier, which may be too easy, the precursor alone still stops up to 650 °C in rev-vdW-DF2. Other residues, or fragments that don't reach bare C, can still shut the face, so that is no sign of stability either. In optB88-vdW and RPBE the equations couldn't be integrated at some temperatures up to 400 °C, which count as giving no growth.", "rev-vdW-DF2": 323.0, "r²SCAN+rVV10": 323.0, "optB88-vdW": 323.0, "RPBE": 323.0}], "agreement": {"margin": 25.0, "all methods but RPBE": {"on_each_member's_sign": {"agree": 3, "disagree": 0}, "on_each_pair's_order": {"agree": 0, "disagree": 0, "too_close_to_tell": 3}}, "all methods": {"on_each_member's_sign": {"agree": 3, "disagree": 0}, "on_each_pair's_order": {"agree": 0, "disagree": 0, "too_close_to_tell": 3}}, "r²SCAN+rVV10 against rev-vdW-DF2": {"on_each_member's_sign": {"agree": 3, "disagree": 0}, "on_each_pair's_order": {"agree": 0, "disagree": 0, "too_close_to_tell": 3}, "mean_difference": 0.0, "mean_absolute_difference_as_percent_of_the_mean_size": 0.0, "mean_absolute_difference_in_changes_between_members_as_percent_of_their_mean_size": null}, "optB88-vdW against rev-vdW-DF2": {"on_each_member's_sign": {"agree": 3, "disagree": 0}, "on_each_pair's_order": {"agree": 0, "disagree": 0, "too_close_to_tell": 3}, "mean_difference": 0.0, "mean_absolute_difference_as_percent_of_the_mean_size": 0.0, "mean_absolute_difference_in_changes_between_members_as_percent_of_their_mean_size": null}, "RPBE against rev-vdW-DF2": {"on_each_member's_sign": {"agree": 2, "disagree": 0}, "on_each_pair's_order": {"agree": 0, "disagree": 0, "too_close_to_tell": 1}, "mean_difference": 0.0, "mean_absolute_difference_as_percent_of_the_mean_size": 0.0, "mean_absolute_difference_in_changes_between_members_as_percent_of_their_mean_size": null}}}, {"quantity": "the width of the film's window of self-limited growth up to 400 °C, in K (25 for each temperature in it)", "methods_and_checks": ["Our own mean-field simulations of thermal ALD on one face of the film, every 25 °C from 50 to 650 °C, with rate constants from plane-wave DFT: rev-vdW-DF2's structures and vibrations, and each functional's single points. Doses are 10 Pa of the precursor for 2 s and 100 Pa of each co-reactant for 10 s. optB88-vdW is close kin to rev-vdW-DF2, and RPBE has no dispersion, which can give a molecule a false barrier to landing. The model has only the film's own surface and buries free carbon only where a quantity says so, so it can miss the decomposition that ends a real window. It assumes that by-products never return, so that an uphill cycle can run, that a dose of Si or B limits itself, and that just one layer of a compound film can react in a cycle, and mixes freely. It also assumes that H and a co-reactant's own species don't crowd the precursor's, though in DFT's layers they do. Many windows rest on that, so a note gives rev-vdW-DF2's value with shared crowding where it differs. Each cycle has its own list of steps, whose choice can change a carbon-bearing precursor's growth hundreds of times, and decide whether there is any. A full layer can jam, since a step's products need their whole size in it, which can give a false lack of growth. Growth can be very sensitive to those sizes: making one residue 7% smaller cut one cycle's a hundredfold, and giving fragments that differ only in H their own sizes, in place of one, moved some onsets by over 200 K, in several functionals alike. Growth counts as the film's where it's near its composition, the precursor doesn't go on depositing with its residues, and no one foreign solid stays favoured, with over one atom a nm² of its foreign elements on the face, through all the doses (in unlimited growth, the precursor's) of the last cycle, or of most of the last ones where they swing. One usually is after some dose, so a real film may be impure. Growth doesn't count as self-limited where a longer dose of the precursor, or of a co-reactant with Al or Zn, was found to raise the deposit steeply, to several layers. All four functionals put every checked deposition from a halide, a carbonyl or RuO4 too far uphill, by about half of its enthalpy's mean size, so a lack of growth, or etching, may be false even where they agree. This model missed our pass mark against published processes (70% of each outcome right, and temperatures within 50 K, better than guessing their median and 75% in order). So did an earlier version, whose cases guided its changes. It ran at its own doses, on flat faces, and is fitted to no case, but wasn't built blind to any. Growth counted, self-limited or not, at any temperature that the paper tried, unless one foreign solid stayed favoured. The figures are rev-vdW-DF2's. Its new cases are too few for a pass. Of 6 processes that grew the metal, it grew it in 3, but all of those are just old cases with one more dose. In 6 that grew an oxide or a nitride, it grew no metal, but nothing else either. For 7 precursors, its temperatures of decomposition were a mean 219 K from the published ones (42% of the absolute temperature; +162 K with its sign), or 120 K (23%; +40 K) if their carbon can become graphite, against 85 K for guessing their median. Many of the published ones are only upper bounds, and one is disputed. On the old cases, which are no test of the changes, it grew the metal in 19 of the 24 that did (RPBE in 4, and rev-vdW-DF2 in 2 if every adsorbate crowds every other), and wrongly in 3 of the 11 that didn't. It was off by 78 K (16%; +58 K) in 18 lowest reported temperatures of growth, against 47 K for guessing, and by 267 K (50%; +255 K) in 8 of decomposition, or 126 K (24%; +37 K) with graphite, against 86 K. Temperatures outside 50 to 650 °C count as those ends, and without graphite 9 of the 15 precursors didn't decompose below 650 °C. Most of the processes that grew the metal burn the ligands of Ru, Rh or Ir, and none confirms the model's growth from a chloride, or of a silicide or an aluminide. The model also missed our pass mark on published processes for Co, Cu, Ni, Pt, W and four nitrides, with no silicide or aluminide among them. They were listed beforehand, but the model was then changed after runs on closely related cycles, and a few weren't calculated. In rev-vdW-DF2 it grew the metal in 13 of 15 that did (7 if every adsorbate crowds every other, and 4 in RPBE), though two of those were only a Cu precursor's own decomposition. The count stayed at 13 until more of nitrogen's steps were added, which made it 14, but that came after these results had been seen, so the gain is no test. It grew the metal in just 2 of 12 more that had been set aside as poorer tests. It grew a conducting nitride in 2 of 10 that did, and only from 450 °C. Of 28 that gave an oxide, another nitride or nothing, it wrongly grew the conductor in 11 (4 with that crowding), and nothing in 14. With O₂ or O₃ as the only co-reactant, all 12 processes of Co, Cu, Ni and W really gave oxides, but it gave the metal in 7. It was off by a mean 122 K (23% of the absolute temperature; +89 K with its sign) in 11 lowest reported temperatures of growth, most of all on the nitrides, against 79 K for guessing their median. In 11 temperatures of decomposition, many only bounds and none on Cu or Ni, it was off by 264 K (51%; +264 K), or 135 K (26%; +84 K) with graphite, against 66 K. Those figures count as 650 °C the 2 that didn't grow below that, and the 7 that didn't decompose (1 with graphite)."], "members": [{"member": "NiAl(100)", "note": "As the precursor lands, a ligand already lets go of much of its hold on the metal, so its binding includes that, and its first barriers aren't those of the whole molecule. Whether a search finds such a form is partly chance, and can make similar precursors' binding differ by over 2 eV. The precursor's carbon has no sink in the model's main runs, so any that stays shuts the face, and limits the growth by assumption. A lack of deposition by the precursor alone, or a window's upper end, is therefore no sign that it's stable. In the other limit, if its carbon can also become graphite with no barrier, which may be too easy, the precursor alone still stops up to 650 °C in rev-vdW-DF2. Other residues, or fragments that don't reach bare C, can still shut the face, so that is no sign of stability either. Near or below the simulated amounts of O*, DFT's layers rebuild the face or react, so their saturation is unsure, and a real face may go on reacting.", "rev-vdW-DF2": 0.0, "r²SCAN+rVV10": 0.0, "optB88-vdW": 0.0, "RPBE": 0.0}, {"member": "NiAl(110)", "note": "The precursor's carbon has no sink in the model's main runs, so any that stays shuts the face, and limits the growth by assumption. A lack of deposition by the precursor alone, or a window's upper end, is therefore no sign that it's stable. In the other limit, if its carbon can also become graphite with no barrier, which may be too easy, the precursor alone still stops up to 650 °C in rev-vdW-DF2. Other residues, or fragments that don't reach bare C, can still shut the face, so that is no sign of stability either. Near or below the simulated amounts of Al(CH3)* and O*, DFT's layers rebuild the face or react, so their saturation is unsure, and a real face may go on reacting.", "rev-vdW-DF2": 0.0, "r²SCAN+rVV10": 0.0, "optB88-vdW": 0.0, "RPBE": 0.0}, {"member": "Ni₂Al₃(10-11)", "note": "As the precursor lands, a ligand already lets go of much of its hold on the metal, so its binding includes that, and its first barriers aren't those of the whole molecule. Whether a search finds such a form is partly chance, and can make similar precursors' binding differ by over 2 eV. The precursor's carbon has no sink in the model's main runs, so any that stays shuts the face, and limits the growth by assumption. A lack of deposition by the precursor alone, or a window's upper end, is therefore no sign that it's stable. In the other limit, if its carbon can also become graphite with no barrier, which may be too easy, the precursor alone still stops up to 650 °C in rev-vdW-DF2. Other residues, or fragments that don't reach bare C, can still shut the face, so that is no sign of stability either. In optB88-vdW and RPBE the equations couldn't be integrated at some temperatures up to 400 °C, which count as giving no growth. At 75 °C in RPBE the cycles don't settle, but swing, and their mean is given. Such swings need the model's uniform layer, and may not be real.", "rev-vdW-DF2": 0.0, "r²SCAN+rVV10": 0.0, "optB88-vdW": 0.0, "RPBE": 0.0}], "agreement": {"margin": 25.0, "all methods but RPBE": {"on_each_member's_sign": {"agree": 0, "disagree": 0, "too_close_to_tell": 3}, "on_each_pair's_order": {"agree": 0, "disagree": 0, "too_close_to_tell": 3}}, "all methods": {"on_each_member's_sign": {"agree": 0, "disagree": 0, "too_close_to_tell": 3}, "on_each_pair's_order": {"agree": 0, "disagree": 0, "too_close_to_tell": 3}}, "r²SCAN+rVV10 against rev-vdW-DF2": {"on_each_member's_sign": {"agree": 0, "disagree": 0, "too_close_to_tell": 3}, "on_each_pair's_order": {"agree": 0, "disagree": 0, "too_close_to_tell": 3}, "mean_difference": 0.0, "mean_absolute_difference_as_percent_of_the_mean_size": null, "mean_absolute_difference_in_changes_between_members_as_percent_of_their_mean_size": null}, "optB88-vdW against rev-vdW-DF2": {"on_each_member's_sign": {"agree": 0, "disagree": 0, "too_close_to_tell": 3}, "on_each_pair's_order": {"agree": 0, "disagree": 0, "too_close_to_tell": 3}, "mean_difference": 0.0, "mean_absolute_difference_as_percent_of_the_mean_size": null, "mean_absolute_difference_in_changes_between_members_as_percent_of_their_mean_size": null}, "RPBE against rev-vdW-DF2": {"on_each_member's_sign": {"agree": 0, "disagree": 0, "too_close_to_tell": 3}, "on_each_pair's_order": {"agree": 0, "disagree": 0, "too_close_to_tell": 3}, "mean_difference": 0.0, "mean_absolute_difference_as_percent_of_the_mean_size": null, "mean_absolute_difference_in_changes_between_members_as_percent_of_their_mean_size": null}}}]}